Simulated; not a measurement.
{"property": "segregation of a dopant, solute or vacancy to a planar fault", "host": "GaAs", "host_structure": "zinc-blende", "fault": "antiphase boundary on (1 1 0)", "guest": "B on a site of Ga, neutral", "series": ["Guests on sites of Ga at the antiphase boundary on (1 1 0) in zinc-blende GaAs"], "definition": "A segregation energy is that of the cell with the guest at a site, less that with it at the reference, 9.1 Å from the fault's middle. A negative one means that the fault binds the guest. The two elements change places across the boundary, so that as built like atoms bond, as many of each. As the clean fault relaxed, its two sides moved 0.3 Å sideways from the ideal structure's. The record is for this charge alone, which needn't be the stable one.", "method": "r²SCAN in VASP 6.6.1, with plane waves and PAW, in a fixed periodic cell of 216 sites, in which the faults lie 18 Å apart and the guest 11.3 Å from its images. The learned potential PET-MAD, which knows no charge, relaxed 20 starts, with the guest or its neighbours pushed off each site. r²SCAN relaxed every atom, from each ideal site, shaken and without symmetry. It took the PAW files As, Ga and B, and our own optimiser moved the atoms. Any Bader charges are critic2's, on VASP's grid, and any moments are within the PAW spheres. The plane waves had a cutoff of 400 eV, with Gaussian smearing of 0.01 eV, and energies are taken to zero width. The k-mesh was 2×2×1, shifted off Γ. Each final structure was run with and without spin, unless it had closed shells and a gap of over 0.4 eV, and the lower state kept. HSE06 and PBEsol repeated the main sites as single points on r²SCAN's structures, at 400 and 400 eV. The structures were scaled by 1.002 for PBEsol, which brings the pure host to that functional's own volume. HSE06 began from r²SCAN's spin, at the one k-point (¼, ¼, ¼) and with a coarser grid for the orbitals, and its energies add r²SCAN's change from those to its own mesh and grid. There is no spin–orbit coupling, and no vibration or temperature. Neighbours are listed out to 3.00 Å, or to 1.22 times the nearest one's distance if that is more. The clean fault's and the perfect crystal's values are from smaller cells, with their own meshes and cutoffs.", "known_errors": "No segregation energy has been checked against a measurement. Wider or longer cells moved ten guests' energies by 0.003 eV (3%) on average, and at most by 0.019. A search with about three times the starts, and harder shakes, changed one of 32 cases drawn at random by over 0.01 eV: an interstitial H, by 0.08. None of those guests had a lone pair. Any checks and tests that are quoted were made in another program, our DFT code, on like cells. On 33 cases in semiconductors, the two programs' segregation energies differed on average by 0.005 eV (2%) in r²SCAN and 0.004 (2%) in HSE06, and at most by 0.04 of 1.5 eV.", "doubts": ["Some of these results are doubtful; see the notes after them."], "segregation_energy_on_the_site_nearest_the_fault's_middle_eV": {"r2SCAN": -0.26, "HSE06": -0.25, "PBEsol": -0.198}, "agreement": "The methods agree on the sign. They span 0.062, or 26% of their mean size.", "sites": [{"height_ang": -0.95, "segregation_energy_eV": {"r2SCAN": -0.26, "HSE06": -0.25, "PBEsol": -0.198}, "r2SCAN": {"without_the_guest": {"neighbours_ang": "1 Ga at 2.415, 1 As at 2.460, 2 As at 2.480"}, "neighbours_ang": "1 As at 2.155, 1 Ga at 2.169, 2 As at 2.171", "move_off_the_site_ang": 0.09, "bader_charge_e": 0.0, "gap_on_a_mesh_that_misses_the_band_edges_eV": 1.34}}, {"height_ang": -3.02, "segregation_energy_eV": {"r2SCAN": 0.08, "HSE06": 0.09, "PBEsol": 0.088}, "r2SCAN": {"without_the_guest": {"neighbours_ang": "2 As at 2.452, 1 As at 2.465, 1 As at 2.487"}, "neighbours_ang": "2 As at 2.170, 1 As at 2.176, 1 As at 2.189", "move_off_the_site_ang": 0.02, "bader_charge_e": 0.2, "gap_on_a_mesh_that_misses_the_band_edges_eV": 1.33}}, {"height_ang": -5.05, "segregation_energy_eV": {"r2SCAN": -0.043}, "r2SCAN": {"without_the_guest": {"neighbours_ang": "1 As at 2.446, 1 As at 2.451, 2 As at 2.456"}, "neighbours_ang": "1 As at 2.149, 1 As at 2.160, 2 As at 2.178", "move_off_the_site_ang": 0.01, "bader_charge_e": 0.2, "gap_on_a_mesh_that_misses_the_band_edges_eV": 1.36}}, {"height_ang": -7.03, "segregation_energy_eV": {"r2SCAN": 0.056}, "r2SCAN": {"without_the_guest": {"neighbours_ang": "2 As at 2.455, 2 As at 2.462"}, "neighbours_ang": "2 As at 2.170, 2 As at 2.178", "move_off_the_site_ang": 0.01, "bader_charge_e": 0.2, "gap_on_a_mesh_that_misses_the_band_edges_eV": 1.34}}, {"height_ang": 9.05, "role": "the reference", "stands_at_eV": 0.0, "r2SCAN": {"without_the_guest": {"neighbours_ang": "4 As at 2.454"}, "neighbours_ang": "2 As at 2.160, 2 As at 2.180", "move_off_the_site_ang": 0.01, "bader_charge_e": 0.2, "gap_on_a_mesh_that_misses_the_band_edges_eV": 1.36}}], "relaxation_volume_at_the_reference_from_the_cell's_pressure_r2SCAN_ang3": -21.3, "clean_fault_r2SCAN": {"energy_mJ_per_m2": 497, "expansion_along_the_normal_ang": 0.044, "volume_for_each_site_ang3": 22.86}, "perfect_crystal_r2SCAN": {"space_group": "F-43m (216)", "unstrained_cell_to_which_the_indices_refer": {"a_ang": 5.672, "b_ang": 5.672, "c_ang": 5.672, "alpha": 90.0, "beta": 90.0, "gamma": 90.0}, "bulk_modulus_at_fixed_shape_and_sites_GPa": 74, "unstrained_gap_on_its_own_denser_mesh_eV": 0.98}, "structures_r2SCAN": {"about": "The atoms are those nearest the guest, in Å from it, with z along the fault's normal.", "cell_ang": [[0.0, 11.344, 0.0], [-12.032, 0.0, 0.0], [0.0, 0.0, 36.183]], "at_a_height_of_-0.95_ang": ["B 0.000 0.000 0.000", "As 0.000 -1.199 -1.791", "Ga 0.001 -1.345 1.702", "As 1.797 1.218 -0.045", "As -1.796 1.219 -0.044", "As -1.963 2.591 2.012", "As 1.965 2.591 2.012", "Ga 1.981 -2.708 -1.947", "Ga -1.981 -2.707 -1.947", "Ga -0.001 0.057 -3.940", "Ga -3.967 -0.091 0.063", "As 0.002 -0.278 3.960", "Ga 3.968 -0.091 0.063", "Ga 1.956 2.843 -1.971", "Ga -1.956 2.843 -1.971", "As -1.944 -2.941 2.012", "As 1.946 -2.941 2.012", "Ga 0.001 4.099 1.946"], "at_the_reference": ["B 0.000 0.000 0.000", "As 0.001 1.248 -1.763", "As -0.001 1.249 1.764", "As 1.784 -1.253 0.001", "As -1.784 -1.253 0.001", "Ga 0.002 -0.016 -3.902", "Ga -0.002 -0.015 3.904", "Ga 1.971 2.767 -1.951", "Ga 1.969 2.768 1.952", "Ga -1.969 2.767 -1.952", "Ga -1.971 2.767 1.952", "Ga 1.957 -2.776 -1.968", "Ga 1.956 -2.777 1.970", "Ga -1.955 -2.777 -1.969", "Ga -1.958 -2.777 1.970", "Ga 3.957 0.005 0.001", "Ga -3.957 0.005 0.000"]}, "notes_on_the_results": {"doubts": ["The two farthest sites differ by 0.056 eV, or 22% of the largest energy near the fault, so the reference is that uncertain."]}, "run_times": ["r²SCAN relaxation of the perfect crystal, in VASP (2 atoms): 119 s on 16 vCPUs (AMD EPYC).", "a search of a boundary's structures on the learned potential PET-MAD (36 atoms): 44 s on 16 vCPUs (AMD EPYC).", "r²SCAN relaxation of a fault, with single points of it and of the perfect crystal, in VASP (36 atoms): 2,932 s on 32 vCPUs (AMD EPYC).", "a search of a guest's sites and forms on the learned potential PET-MAD (216 atoms): 136 s on 16 vCPUs (AMD EPYC).", "r²SCAN runs of the wide cell without a guest, in VASP, 2 runs (216 atoms): 563 to 3,442 s each on 32 vCPUs (AMD EPYC, Intel Xeon).", "r²SCAN relaxation and single point of a guest at one site, in VASP, 5 runs (216 atoms): 2,699 to 3,946 s each on 32 vCPUs (AMD EPYC, Intel Xeon).", "HSE06 single points on r²SCAN's structures, in VASP, 3 runs (216 atoms): 3,049 to 3,666 s each on 32 vCPUs (AMD EPYC).", "PBEsol search for the perfect crystal's volume, in VASP (2 atoms): 22 s on 16 vCPUs (Intel Xeon).", "PBEsol single points on r²SCAN's structures, in VASP, 3 runs (216 atoms): 240 to 327 s each on 32 vCPUs (AMD EPYC, Intel Xeon)."]}